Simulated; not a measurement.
{"formula": "La6RuCl11", "space_group": "C2/m", "property": "a calculation that gave no result", "of": {"calculation": "magnetocrystalline anisotropy", "settings": {"functional": "r2SCAN", "self-consistent": false}}, "method": {"name": "magnetocrystalline anisotropy, for the crystal as relaxed in r²SCAN+rVV10", "program": "dft"}, "notes": ["The remaining notes are on the crystal's structure and ground state.", "r²SCAN+rVV10 can choose the wrong magnetic order, or give one to a crystal that really has none."], "caution": "The crystal's structure or ground state is in some doubt; see the notes after the results.", "structure": {"cell": {"a": 10.429, "b": 12.886, "c": 7.453, "beta": 95.26}, "sites": [["La", "4i", 0.1933, 0, 0.2353], ["La", "8j", 0.1405, 0.1545, 0.7687], ["Ru", "2a", 0, 0, 0], ["Cl", "2c", 0, 0, 0.5], ["Cl", "4i", 0.3124, 0, 0.6323], ["Cl", "8j", 0.1234, 0.2181, 0.3612], ["Cl", "8j", 0.1497, 0.3555, 0.9435]], "relaxed_in": "r²SCAN+rVV10", "starting_structure": "a guess, made by putting other elements into another crystal's structure, and relaxing or resizing it with learned potentials"}, "ground_state": {"method": "r²SCAN+rVV10", "program": "dft", "energy_above_hull_meV_per_atom": 0, "magnetic_order": "ferromagnetic", "kind_of_order_is_decided_in_this_method": false}, "notes_on_the_results": {"notes": ["The anisotropy is not settled, since in r²SCAN the moments shrink to 0.10 μB or less, from 0.10 in the ground state.", "The remaining notes are on the crystal's structure and ground state.", "The magnetic order is undecided, since a rougher run with opposed spins, which are slight within the atomic spheres, ended near or below parallel spins and wasn't followed up.", "In r²SCAN+rVV10, a gap as narrow as this crystal's is often half the real one, or less."]}, "run_times": {"this_calculation": ["r²SCAN single point with force-theorem magnetic anisotropy, stopped by an error (18 atoms, 36 k-points, spin-polarised): 2.2 min on 16 vCPUs (Intel Xeon).", "r²SCAN single point (18 atoms, 36 k-points, spin-polarised): 39 s on 16 vCPUs (Intel Xeon).", "Together these used 46 vCPU-minutes."]}}